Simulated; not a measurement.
{"formula": "RbF·2H2O", "space_group": "Pmc2_1", "property": "Bader charges", "method": {"name": "r²SCAN+rVV10, with Bader's analysis of the density", "program": "our DFT code", "known_error": "In our tests on over 100 crystals, our DFT code's and VASP's mean charges of an element differed by 0.01 e in the median, and by about 0.3 e at most, in perchlorates, where our DFT code's match a calculation with all the electrons."}, "notes": ["A Bader charge is not an oxidation state: in a salt it's usually smaller, and in an alloy it also counts how the atoms share the space.", "Our own script averages the atoms' charges, and gives any maximum of the density on a bond between two like atoms of a non-metal or metalloid to those atoms.", "The remaining notes are on the crystal's structure and ground state.", "The gap in r²SCAN+rVV10 is typically 20 to 30% too narrow, by our tests."], "structure": {"cell": {"a": 4.205, "b": 5.366, "c": 8.746}, "sites": [["Rb", "2a", 0, 0.111, 0], ["O", "2a", 0, 0.3164, 0.2979], ["O", "2b", 0.5, 0.2186, 0.6143], ["H", "2b", 0.5, 0.2934, 0.7163], ["H", "2b", 0.5, 0.3595, 0.5434], ["H", "4c", 0.1856, 0.4127, 0.3312], ["F", "2b", 0.5, 0.421, 0.8959]], "relaxed_in": "r²SCAN+rVV10", "starting_structure": "a guess, made by putting other elements into another crystal's structure, and relaxing or resizing it with learned potentials"}, "values": {"mean_charges_e": {"Rb": 0.9, "O": -1.28, "H": 0.62, "F": -0.83}, "mean_basin_volumes_Å3": {"Rb": 27.2, "O": 21.7, "H": 1.8, "F": 16.3}}, "ground_state": {"method": "r²SCAN+rVV10", "program": "our DFT code", "energy_above_hull_meV_per_atom": 3, "magnetic_order": "none"}, "notes_on_the_results": {"notes": ["The basins leave out 5% of the cell, where the density is under 0.001 electrons per bohr³."]}, "run_times": {"this_property": ["Our DFT code, r²SCAN+rVV10 single point with Bader charges (16 atoms, 180 k-points): 28 s on 4 vCPUs (Intel Xeon)."]}}